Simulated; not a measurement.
{"formula": "FrTlCl2", "space_group": "R-3m", "property": "Bader charges", "method": {"name": "r²SCAN+rVV10, with Bader's analysis of the density", "program": "our DFT code", "known_error": "In our tests on over 100 crystals, our DFT code's and VASP's mean charges of an element differed by 0.01 e in the median, and by about 0.3 e at most, in perchlorates, where our DFT code's match a calculation with all the electrons."}, "notes": ["A Bader charge is not an oxidation state: in a salt it's usually smaller, and in an alloy it also counts how the atoms share the space.", "Our own script averages the atoms' charges, and gives any maximum of the density on a bond between two like atoms of a non-metal or metalloid to those atoms.", "The values leave out spin–orbit coupling.", "The remaining notes are on the crystal's structure and ground state.", "Nearly all the compounds of Fr from which the hull is built are copies of like elements' compounds, so a missing competing phase is likelier than usual.", "Without spin–orbit coupling, the gap in r²SCAN+rVV10 of a halide of Tl or Pb is typically about 10% too narrow.", "With spin–orbit coupling a gap in r²SCAN+rVV10 is usually too narrow, so it needn't be nearer the real one than the gap without."], "structure": {"cell": {"a": 4.744, "c": 23.143}, "sites": [["Fr", "3a", 0, 0, 0], ["Tl", "3b", 0, 0, 0.5], ["Cl", "6c", 0, 0, 0.2401]], "relaxed_in": "r²SCAN+rVV10", "starting_structure": "a guess, made by putting other elements into another crystal's structure, with its cell estimated from like compounds, by learned potentials and a fit to DFT's volumes"}, "values": {"mean_charges_e": {"Fr": 0.86, "Tl": 0.73, "Cl": -0.8}, "mean_basin_volumes_Å3": {"Fr": 43.7, "Tl": 33.6, "Cl": 35.7}}, "ground_state": {"method": "r²SCAN+rVV10", "program": "our DFT code", "energy_above_hull_meV_per_atom": 54, "magnetic_order": "none"}, "run_times": {"this_property": ["Our DFT code, r²SCAN+rVV10 single point with Bader charges (4 atoms, 256 k-points): 13 s on 4 vCPUs (Intel Xeon)."]}}